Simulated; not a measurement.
{"property": "how strain changes a point defect's energies", "host": "silicon", "formula": "Si", "defect": "an interstitial N paired with an interstitial N", "symbol": "N_i–N_i", "method": "Plane-wave PAW DFT, in a supercell of 256 sites with one k-point away from Γ, Gaussian smearing of 0.01 eV and no symmetry, at 0 K and without vibrations, dispersion or spin–orbit coupling. Each charge starts from its own lowest site, structure and spin, which a search of many sites, rebonded shapes and random moves had found in r²SCAN and HSE06, without strain and with an older build. HSE06 relaxed the atoms to 0.005 eV/Å without strain, and to 0.01 at each strain of the series. DD-r²SCAN and r²SCAN each moved the atoms again, without strain. Each method has its own lattice and elastic constants, and its cutoff's middle is 510 eV in HSE06, 570 eV in DD-r²SCAN and 570 eV in r²SCAN. DD-r²SCAN is a dielectric-dependent global hybrid on r²SCAN, whose 8.5% of exact exchange is the inverse of r²SCAN's optical permittivity. G₀W₀ gives only the slope of the host's gap, on r²SCAN's orbitals and lattice and among 6×6×6 k-points, and warned that its gap or screening isn't converged. Each relaxed cell was searched for lower electronic states. A strained one starts from the unstrained structure and magnetic order, so another form may come lower under strain. Dipoles come from the stress less the perfect supercell's, averaged over the defect's own symmetry.", "known_error": "Against measurements, and as a share of their mean size, HSE06 missed the volumes of 12 dopants in Si, Ge, GaAs and diamond by 20% on average, the pressure shifts of 16 levels in Si, Ge, GaAs and InP by 19%, and the traceless dipoles of 6 defects in Si and diamond by 26%, with every clear sign right. Most of those levels' shifts are largely the band's own. No other host was checked, and so no oxide or nitride.", "definitions": "Strain and stress are positive in tension. The conventional cell's a lies along x and its b in the plane of x and y, and tensors are listed as xx, yy, zz, yz, xz and xy. The elastic dipole is minus the formation energy's slope in the strain, with the atoms' chemical potentials fixed. The relaxation volume is that energy's slope in the pressure, where 1 Å³ is 6.24 meV/GPa. It's the crystal's change of volume at a fixed number of sites. An atom's listed neighbours are only its nearest, and may leave out bonds that are over about a tenth longer. Under biaxial strain the crystal is a film on the named plane with a free face, and under uniaxial stress a bar along the named direction with free sides, both by linear elasticity. Slopes are for the printed orientation under each equivalent plane or direction. The series takes at each sign the one that lowers the energy most, as if the defect could turn.", "notes": [], "host_crystal": {"space_group": "Fd-3m", "a_b_c_Å": {"HSE06": [5.439, 5.439, 5.439], "DD-r²SCAN": [5.438, 5.438, 5.438], "r²SCAN": [5.444, 5.444, 5.444]}, "volume_per_atom_Å3": {"HSE06": 20.11, "DD-r²SCAN": 20.1, "r²SCAN": 20.17}, "bulk_modulus_GPa": {"HSE06": 98, "DD-r²SCAN": 99, "r²SCAN": 97}, "elastic_constants_in_HSE06_GPa": {"C11": 169, "C12": 63, "C44": 81}, "band_gap_eV": {"HSE06": 1.14, "DD-r²SCAN": 1.13, "r²SCAN": 0.77}, "gap_under_pressure_meV_per_GPa": {"HSE06": -17.8, "DD-r²SCAN": -17.0, "r²SCAN": -17.7, "G₀W₀": -15.4}}, "states": [{"charge": 0, "net_spin_μB": 0, "structure_in_HSE06": {"point_group_within_0.04_Å": "2/m", "in_words": "One N lies between the sites, with 3 Si at 1.73 to 1.76 Å. A second has the same distances. One Si has 2 N at 1.73 to 1.76 Å and 2 Si at 2.31 to 2.32 Å, and lies 0.68 Å from a site of Si, which in the perfect crystal has 4 neighbours at a mean 2.35 Å. In all, the count of empty sites is 0, and that of guests and atoms off their own sites 4.", "nearest_atoms_Å": ["Si 0.33 -0.33 1.14", "N 0.81 -0.81 -0.45", "Si -0.33 0.33 -1.14", "N -0.81 0.81 0.45", "Si -1.98 1.98 0.94", "Si 1.98 -1.98 -0.94", "Si -2.06 -0.77 -2.21", "Si 0.77 2.06 -2.21"]}, "elastic_dipole_eV": {"HSE06": [2.5, 2.5, 19.8, 5.7, -5.7, 3.6], "DD-r²SCAN": [2.4, 2.4, 20.0, 5.7, -5.7, 3.5], "r²SCAN": [2.3, 2.3, 19.7, 5.6, -5.6, 3.5]}, "relaxation_volume_Å3": {"HSE06": 13.5, "DD-r²SCAN": 13.4, "r²SCAN": 13.4}, "slopes_of_the_formation_energy": {"meV_per_%_of_biaxial_strain": {"(0 0 1)": {"HSE06": 97, "DD-r²SCAN": 100, "r²SCAN": 98}, "(0 1 0), (1 0 0)": {"HSE06": -204, "DD-r²SCAN": -207, "r²SCAN": -203}}, "meV_per_%_of_strain_under_uniaxial_stress": {"[1 1 0]": {"HSE06": 7, "DD-r²SCAN": 9, "r²SCAN": 9}, "[1 -1 0]": {"HSE06": 83, "DD-r²SCAN": 84, "r²SCAN": 83}, "[1 0 -1], [0 1 1]": {"HSE06": -156, "DD-r²SCAN": -158, "r²SCAN": -155}, "[1 0 1], [0 1 -1]": {"HSE06": -35, "DD-r²SCAN": -36, "r²SCAN": -35}}}}], "agreement_of_the_methods": "Each of the defect's volumes and slopes has 3 methods. Of the 7 that aren't close to zero, they agree on every sign, and their range is a median 2% of the largest size.", "series_in_HSE06": {"hydrostatic_pressure": {"volume_change_%": [-1.5, 0.0, 1.5], "pressure_GPa": [1.52, 0.0, -1.42], "band_gap_eV": [1.109, 1.136, 1.162], "charge_0": {"change_in_formation_energy_meV": [127, 0, -121], "mean_distance_from_N_to_its_3_nearest_Si_Å": [1.735, 1.738, 1.742]}}, "biaxial_strain_on_(0 0 1)_unless_another_is_named": {"strain_%": [-2.0, -1.0, 0.0, 1.0, 2.0], "stress_GPa": [-3.92, -1.9, 0.0, 1.8, 3.49], "volume_change_per_unit_strain": 1.26, "band_gap_eV": [0.89, 1.015, 1.136, 0.965, 0.8], "charge_0": {"plane": ["(0 0 1)", "(0 0 1)", null, "(0 1 0)", "(0 1 0)"], "change_in_formation_energy_meV": [-193, -96, 0, -203, -402], "mean_distance_from_N_to_its_3_nearest_Si_Å": [1.731, 1.735, 1.738, 1.741, 1.744]}}, "uniaxial_stress_along_[1 1 0]_unless_another_is_named": {"strain_%": [-1.0, 0.0, 1.0], "stress_GPa": [-1.76, 0.0, 1.7], "volume_change_per_unit_strain": 0.59, "band_gap_eV": [1.027, 1.136, 1.048], "charge_0": {"direction": ["[1 -1 0]", null, "[1 0 -1]"], "change_in_formation_energy_meV": [-82, 0, -156], "mean_distance_from_N_to_its_3_nearest_Si_Å": [1.735, 1.738, 1.74]}}}, "run_times": ["HSE06 relaxation and search for lower states of the perfect supercell, in the DFT code (256 atoms): 48 s on one H200.", "HSE06 relaxation and search for lower states, in the DFT code (258 atoms): 47 s on one H200.", "HSE06 relaxations and searches for lower states under strain of the perfect supercell, in the DFT code, 5 runs (256 atoms): 78 to 147 s each on one H200.", "HSE06 relaxations and searches for lower states under strain, in the DFT code (258 atoms): 376 s on one H200.", "DD-r²SCAN relaxation and search for lower states of the perfect supercell, in the DFT code (256 atoms): 62 s on one H200.", "DD-r²SCAN relaxation and search for lower states, in the DFT code (258 atoms): 61 s on one H200.", "r²SCAN relaxation and search for lower states of the perfect supercell, in the DFT code (256 atoms): 229 s on 16 vCPUs (AMD EPYC).", "r²SCAN relaxation and search for lower states, in the DFT code (258 atoms): 287 s on 16 vCPUs (Intel Xeon)."]}